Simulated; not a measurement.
{"formula": "FrTa(AsO4)2", "space_group": "C2/m", "property": "Bader charges", "method": {"name": "r²SCAN, with Bader's analysis of the density", "program": "our DFT code", "known_error": "In our tests on over 100 crystals, our DFT code's and VASP's mean charges of an element differed by 0.01 e in the median, and by about 0.3 e at most, in perchlorates, where our DFT code's match a calculation with all the electrons."}, "notes": ["Sites are numbered by element in the order of the structure's list, and are given only where an element's atoms differ by 0.05 e or more.", "A Bader charge is not an oxidation state: in a salt it's usually smaller, and in an alloy it also counts how the atoms share the space.", "Our own script averages the atoms' charges, and gives any maximum of the density on a bond between two like atoms of a non-metal or metalloid to those atoms.", "The values leave out spin–orbit coupling.", "The remaining notes are on the crystal's structure and ground state.", "Nearly all the compounds of Fr from which the hull is built are copies of like elements' compounds, so a missing competing phase is likelier than usual.", "In a wide-gap oxide of Ti, V, Nb, Ta, Mo or W, the gap in r²SCAN is typically 0 to 15% below the measured edge of absorption, by our tests."], "values": {"mean_charges_e": {"Fr": 0.94, "Ta": 3.14, "As": 2.87, "O": -1.23}, "charges_of_unlike_sites_e": {"O1": -1.23, "O2": -1.19, "O3": -1.25}, "mean_basin_volumes_Å3": {"Fr": 42.1, "Ta": 8.9, "As": 8.1, "O": 17.2}}, "structure": {"cell": {"a": 8.839, "b": 5.47, "c": 9.18, "beta": 94.47}, "sites": [["Fr", "2a", 0, 0, 0], ["Ta", "2c", 0, 0, 0.5], ["As", "4i", 0.3643, 0, 0.6882], ["O", "4i", 0.217, 0, 0.5569], ["O", "4i", 0.3188, 0, 0.8564], ["O", "8j", 0.0281, 0.2529, 0.3505]], "relaxed_in": "r²SCAN", "starting_structure": "a guess, made by putting other elements into another crystal's structure, with its cell estimated from like compounds, by learned potentials and a fit to DFT's volumes"}, "ground_state": {"method": "r²SCAN", "program": "our DFT code", "energy_above_hull_meV_per_atom": 0, "magnetic_order": "none"}, "notes_on_the_results": {"notes": ["The basins leave out 7% of the cell, where the density is under 0.001 electrons per bohr³."]}, "run_times": {"this_property": ["Our DFT code, r²SCAN single point with Bader charges (12 atoms, 180 k-points): 41 s on 4 vCPUs (Intel Xeon)."]}}